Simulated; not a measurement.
{"material": "I4/mmm Ba₂ZrO₄(001) on I4/mmm Ca₄P₂O(001)", "family": "junctions of semiconductors and insulators", "design": {"substrate": "Ca4P2O", "film": "Ba2ZrO4", "fit": 1}, "method": "One abrupt interface between two stoichiometric slabs in vacuum, at 0 K, with the film strained to the substrate. Indices are on the axes of each space group's standard setting. Each crystal was relaxed beforehand in r²SCAN+rVV10 in VASP. The learned potential PET-MAD ranked its faces and endings, and with D3 chose the arrangement, and but for magnetic metals and some other magnets set the film's thinning and inner displacements and each slab's far face, which DFT holds as they are. r²SCAN+rVV10 in our DFT code (PAW, 480 eV, dipole correction) relaxed up to 6 Å on each side of the interface, and the same atoms of each slab alone, for up to three pairs of endings. The values are those of the pair with the highest work of separation less the cost of its two cuts, which is the potential's less what the bare slabs gain in DFT. Band edges are those of the unstrained bulk crystals in HSE06, plus any spin–orbit shift from r²SCAN in VASP, lined up by the atoms' potentials in each slab's middle, and followed to the interface along any field there.", "check_against_measurements": {"summary": "The valence offsets were compared with published measurements on 103 pairs, whatever face was measured, and the conduction offsets on 40, many of them derived from measured gaps. They were 0.91 and 0.93 eV off (root mean square). Half of the valence offsets were within 0.38 eV, but 19 missed by over 1 eV, and the worst by 3.9 eV. Sorted afterwards, those with a face that is said to be made neutral by a partly filled plane, or with a warning of a field, did no better than predicting no change, and those with a gap of over 6 eV were about 1.2 eV off. The work and the dipole are unchecked. About a fifth of the library was added after this comparison: most of its magnets, ordered alloys and semimetals, every crystal of over 24 atoms, and those with Pr, Nd or a noble gas.", "properties": {"valence offset": {"bar": "missed, with a mean error in a change of 0.92 eV, against a bar of 0.35 and 1.76 for predicting no change", "least_change_taken_as_resolved": "0.95 eV"}, "conduction offset": {"bar": "missed, with a mean error in a change of 0.70 eV, against a bar of 0.35 and 1.42 for predicting no change", "least_change_taken_as_resolved": "0.95 eV"}}}, "known_limit": "Our DFT code often warns that a k-mesh, which is shifted off Γ, lacks the crystal's symmetry. For 107 bulk crystals with that warning, the HSE06 gaps were within 0.1 eV of VASP's. Its effect on the slabs is untested.", "warnings": ["Nothing tests how far the two crystals would react in time, or whether this interface could be grown. Other faces, endings or oxygen contents can give very different values."], "substrate": {"formula": "Ca4P2O", "space_group": "I4/mmm", "lattice_lengths_A": [4.483, 4.483, 15.008], "face": "(001)", "cells_in_the_ending": 1, "outer_planes_before_relaxing": "Ca, P at 0.6 Å, Ca₂O at 2.6 Å", "on_the_relaxed_bare_face": "each element's outermost atom lies at a depth of 0.0 Å for Ca, 0.4 Å for P and 2.4 Å for O", "hse06_gap_eV": 2.04, "r2scan_rvv10_gap_without_spin_orbit_coupling_eV": 1.58, "spin_orbit_coupling_included": false, "bare_ionisation_energy_eV": 3.97, "bare_electron_affinity_eV": 1.94}, "film": {"formula": "Ba2ZrO4", "space_group": "I4/mmm", "lattice_lengths_A": [4.182, 4.182, 13.431], "face": "(001)", "cells_in_the_ending": 1, "outer_planes_before_relaxing": "BaO, ZrO₂ at 2.1 Å", "on_the_relaxed_bare_face": "each element's outermost atom lies at a depth of 0.0 Å for O, 0.1 Å for Ba and 2.1 Å for Zr", "note": "The lattice lengths are the unstrained crystal's, and the bare levels the strained film's.", "hse06_gap_eV": 4.61, "r2scan_rvv10_gap_without_spin_orbit_coupling_eV": 3.61, "spin_orbit_coupling_included": true, "bare_ionisation_energy_eV": 4.38, "bare_electron_affinity_eV": -0.23}, "fit": "5 cells of Ba₂ZrO₄(001) on 4 of Ca₄P₂O(001), with [120] along [010], in 80.4 Å² and 189 atoms; the film is strained by −4.1% and −4.1% in the plane and +3.2% along its normal", "values": {"valence_offset_eV": -2.45, "conduction_offset_eV": 0.13, "work_of_separation_J_per_m2": 0.76, "shortest_distance_across_A": 2.36, "interface_dipole_eV": -2.04, "alignment": "between types I and II, as the two conduction edges are nearly level"}, "standard_errors": {}, "definitions": {"valence_offset_eV": "The film's valence edge less the substrate's.", "conduction_offset_eV": "The film's conduction edge less the substrate's.", "work_of_separation_J_per_m2": "The energy to part the interface into two relaxed slabs, with the film still strained.", "shortest_distance_across_A": "The shortest distance between an atom of the substrate and one of the film.", "interface_dipole_eV": "How far joining raises the film's levels against the substrate's, from where a common vacuum level puts them."}, "search": ["the learned potential PET-MAD, with D3's dispersion, relaxed 32 placings, and has a work of separation of 0.85 J/m² for this one", "Ca₄P₂O ends, before relaxing and in one cell of its face, in Ca, P at 0.6 Å, Ca₂O at 2.6 Å", "Ba₂ZrO₄ ends, before relaxing and in one cell of its face, in BaO, ZrO₂ at 2.1 Å"], "other_endings": [], "bonding": "shortest distance across 2.36 Å (O–Ca, the film's atom first); contacts within 1.17 times their covalent radii and 0.7 Å of both atoms' shortest: O–Ca 5.0 per nm² at 2.36–2.37 Å, Ba–P 6.2 per nm² at 3.20–3.60 Å", "structure": {"cell_A": [[8.966, 0.0, 0.0], [0.0, 8.966, 0.0], [0.0, 0.0, 53.76]], "symbols": "Ca P Ca Ca O P Ca Ca P Ca Ca O P Ca Ca P Ca Ca O P Ca Ca P Ca Ca O P Ca Ca P Ca Ca O P Ca Ca P Ca Ca O P Ca Ca P Ca Ca O P Ca Ca P Ca Ca O P Ca Ca P Ca Ca O P Ca Ca P Ca Ca O P Ca Ca P Ca Ca O P Ca Ca P Ca Ca O P Ca O Ba Zr O O Ba O O Ba Zr O O Ba O O Ba Zr O O Ba O O Ba Zr O O Ba O O Ba Zr O O Ba O O Ba Zr O O Ba O O Ba Zr O O Ba O O Ba Zr O O Ba O O Ba Zr O O Ba O O Ba Zr O O Ba O O Ba Zr O O Ba O O Ba Zr O O Ba O O Ba Zr O O Ba O O Ba Zr O O Ba O O Ba Zr O O Ba O", "substrate_atoms": 84, "positions_from_the_learned_potential_A": [[0.0, 0.01, 6.53], [2.24, 2.24, 6.98], [2.24, 8.96, 9.04], [8.96, 2.24, 9.04], [8.96, 8.96, 9.0], [2.24, 2.24, 11.1], [4.48, 4.48, 11.66], [2.24, 2.24, 13.96], [0.0, 0.0, 14.52], [0.0, 2.24, 16.56], [2.24, 0.0, 16.56], [2.24, 2.24, 16.56], [0.0, 0.0, 18.6], [2.24, 2.24, 19.16], [0.0, 0.0, 21.46], [2.24, 2.24, 22.02], [2.28, 8.91, 24.19], [0.04, 2.28, 23.96], [0.04, 0.05, 24.05], [2.24, 2.24, 26.09], [4.37, 3.91, 26.72], [0.0, 4.49, 6.53], [2.24, 6.72, 6.98], [2.24, 4.48, 9.04], [8.96, 6.72, 9.04], [8.96, 4.48, 9.0], [2.24, 6.72, 11.1], [4.48, 8.97, 11.66], [2.24, 6.72, 13.96], [0.0, 4.48, 14.52], [0.0, 6.72, 16.56], [2.24, 4.48, 16.56], [2.24, 6.72, 16.56], [0.0, 4.48, 18.6], [2.24, 6.72, 19.16], [0.0, 4.48, 21.46], [2.24, 6.72, 22.02], [2.2, 4.53, 24.18], [0.06, 6.76, 24.19], [8.92, 4.51, 24.03], [2.24, 6.71, 26.28], [5.06, 8.87, 26.71], [4.49, 0.01, 6.53], [6.72, 2.24, 6.98], [6.72, 8.96, 9.04], [4.48, 2.24, 9.04], [4.48, 8.96, 9.0], [6.72, 2.24, 11.1], [8.97, 4.48, 11.66], [6.72, 2.24, 13.96], [4.48, 0.0, 14.52], [4.48, 2.24, 16.56], [6.72, 0.0, 16.56], [6.72, 2.24, 16.56], [4.48, 0.0, 18.6], [6.72, 2.24, 19.16], [4.48, 0.0, 21.46], [6.72, 2.24, 22.02], [6.77, 8.92, 23.96], [4.45, 2.2, 23.97], [4.54, 8.93, 24.06], [6.72, 2.24, 26.01], [8.37, 4.59, 26.73], [4.49, 4.49, 6.53], [6.72, 6.72, 6.98], [6.72, 4.48, 9.04], [4.48, 6.72, 9.04], [4.48, 4.48, 9.0], [6.72, 6.72, 11.1], [8.97, 8.97, 11.66], [6.72, 6.72, 13.96], [4.48, 4.48, 14.52], [4.48, 6.72, 16.56], [6.72, 4.48, 16.56], [6.72, 6.72, 16.56], [4.48, 4.48, 18.6], [6.72, 6.72, 19.16], [4.48, 4.48, 21.46], [6.72, 6.72, 22.02], [6.68, 4.52, 23.96], [4.43, 6.68, 24.19], [4.45, 4.43, 24.05], [6.72, 6.73, 26.09], [0.1, 0.58, 26.71], [4.03, 3.14, 47.23], [3.14, 0.45, 47.17], [4.03, 3.14, 45.12], [2.23, 2.24, 45.12], [4.91, 1.34, 45.12], [3.13, 0.45, 43.02], [4.03, 3.14, 42.93], [3.13, 0.45, 40.36], [4.03, 3.14, 40.26], [3.13, 0.45, 38.19], [4.93, 1.35, 38.19], [2.23, 2.24, 38.19], [4.03, 3.14, 36.11], [3.13, 0.45, 36.02], [3.99, 3.07, 33.36], [3.17, 0.46, 33.37], [4.03, 3.16, 31.2], [2.23, 2.25, 30.82], [4.88, 1.33, 31.26], [2.91, 0.38, 29.1], [4.21, 3.46, 28.99], [5.82, 8.52, 47.23], [4.93, 5.83, 47.17], [5.82, 8.52, 45.12], [4.03, 7.62, 45.12], [6.7, 6.72, 45.12], [4.93, 5.83, 43.02], [5.82, 8.52, 42.93], [4.93, 5.83, 40.36], [5.82, 8.52, 40.26], [4.93, 5.83, 38.19], [6.72, 6.73, 38.19], [4.03, 7.62, 38.19], [5.82, 8.52, 36.11], [4.93, 5.83, 36.02], [5.9, 8.48, 33.36], [4.92, 5.8, 33.37], [5.81, 8.52, 31.21], [4.13, 7.45, 31.41], [6.73, 6.73, 30.82], [4.87, 6.05, 29.1], [5.51, 8.7, 28.99], [0.44, 1.35, 47.23], [8.52, 7.63, 47.17], [0.44, 1.35, 45.12], [7.61, 0.45, 45.12], [1.32, 8.51, 45.12], [8.51, 7.62, 43.02], [0.44, 1.35, 42.93], [8.51, 7.62, 40.36], [0.44, 1.35, 40.26], [8.51, 7.62, 38.19], [1.34, 8.52, 38.19], [7.61, 0.45, 38.19], [0.45, 1.35, 36.11], [8.51, 7.62, 36.02], [0.48, 1.42, 33.35], [8.52, 7.66, 33.37], [0.45, 1.33, 31.22], [7.63, 0.42, 31.25], [1.51, 8.62, 31.41], [8.59, 7.41, 29.11], [0.27, 1.03, 28.98], [2.23, 6.73, 47.23], [1.34, 4.04, 47.17], [2.23, 6.73, 45.12], [0.44, 5.83, 45.12], [3.11, 4.93, 45.12], [1.34, 4.04, 43.02], [2.24, 6.73, 42.93], [1.34, 4.04, 40.36], [2.24, 6.73, 40.26], [1.34, 4.04, 38.19], [3.13, 4.93, 38.19], [0.44, 5.83, 38.19], [2.24, 6.73, 36.11], [1.34, 4.04, 36.02], [2.23, 6.73, 33.56], [1.31, 4.04, 33.37], [2.24, 6.73, 31.4], [0.36, 5.99, 31.4], [2.97, 4.84, 31.42], [1.55, 4.11, 29.11], [2.24, 6.73, 29.39], [7.61, 4.93, 47.23], [6.72, 2.25, 47.17], [7.61, 4.93, 45.12], [5.82, 4.03, 45.12], [8.49, 3.13, 45.12], [6.72, 2.25, 43.02], [7.61, 4.94, 42.93], [6.72, 2.24, 40.36], [7.62, 4.94, 40.26], [6.72, 2.24, 38.19], [8.51, 3.14, 38.19], [5.82, 4.04, 38.19], [7.62, 4.93, 36.11], [6.72, 2.24, 36.02], [7.54, 4.98, 33.36], [6.72, 2.25, 33.32], [7.63, 4.94, 31.22], [5.82, 4.07, 31.26], [8.55, 3.15, 31.25], [6.73, 2.25, 29.23], [7.93, 4.76, 28.98]], "relaxed_positions_A": [[0.0, 0.01, 6.53], [2.24, 2.24, 6.98], [2.24, 8.96, 9.04], [8.96, 2.24, 9.04], [8.96, 8.96, 9.0], [2.24, 2.24, 11.1], [4.48, 4.48, 11.66], [2.24, 2.24, 13.96], [0.0, 0.0, 14.52], [0.0, 2.24, 16.56], [2.24, 0.0, 16.56], [2.24, 2.24, 16.56], [0.0, 0.0, 18.6], [2.24, 2.24, 19.16], [0.0, 0.0, 21.46], [2.24, 2.24, 22.02], [2.28, 8.92, 24.18], [0.03, 2.28, 23.97], [0.03, 0.05, 24.08], [2.24, 2.24, 26.11], [4.38, 3.93, 26.69], [0.0, 4.49, 6.53], [2.24, 6.72, 6.98], [2.24, 4.48, 9.04], [8.96, 6.72, 9.04], [8.96, 4.48, 9.0], [2.24, 6.72, 11.1], [4.48, 8.97, 11.66], [2.24, 6.72, 13.96], [0.0, 4.48, 14.52], [0.0, 6.72, 16.56], [2.24, 4.48, 16.56], [2.24, 6.72, 16.56], [0.0, 4.48, 18.6], [2.24, 6.72, 19.16], [0.0, 4.48, 21.46], [2.24, 6.72, 22.02], [2.2, 4.52, 24.17], [0.04, 6.76, 24.18], [8.92, 4.51, 24.07], [2.24, 6.72, 26.22], [5.04, 8.87, 26.69], [4.49, 0.01, 6.53], [6.72, 2.24, 6.98], [6.72, 8.96, 9.04], [4.48, 2.24, 9.04], [4.48, 8.96, 9.0], [6.72, 2.24, 11.1], [8.97, 4.48, 11.66], [6.72, 2.24, 13.96], [4.48, 0.0, 14.52], [4.48, 2.24, 16.56], [6.72, 0.0, 16.56], [6.72, 2.24, 16.56], [4.48, 0.0, 18.6], [6.72, 2.24, 19.16], [4.48, 0.0, 21.46], [6.72, 2.24, 22.02], [6.77, 8.93, 23.97], [4.45, 2.2, 23.97], [4.53, 8.94, 24.08], [6.72, 2.24, 26.02], [8.4, 4.59, 26.7], [4.49, 4.49, 6.53], [6.72, 6.72, 6.98], [6.72, 4.48, 9.04], [4.48, 6.72, 9.04], [4.48, 4.48, 9.0], [6.72, 6.72, 11.1], [8.97, 8.97, 11.66], [6.72, 6.72, 13.96], [4.48, 4.48, 14.52], [4.48, 6.72, 16.56], [6.72, 4.48, 16.56], [6.72, 6.72, 16.56], [4.48, 4.48, 18.6], [6.72, 6.72, 19.16], [4.48, 4.48, 21.46], [6.72, 6.72, 22.02], [6.68, 4.52, 23.96], [4.44, 6.69, 24.18], [4.45, 4.43, 24.08], [6.72, 6.73, 26.11], [0.1, 0.56, 26.69], [4.03, 3.14, 47.25], [3.14, 0.45, 47.19], [4.03, 3.14, 45.13], [2.23, 2.24, 45.13], [4.91, 1.34, 45.13], [3.13, 0.45, 43.04], [4.03, 3.14, 42.95], [3.14, 0.45, 40.37], [4.03, 3.14, 40.28], [3.14, 0.45, 38.2], [4.93, 1.35, 38.2], [2.23, 2.24, 38.2], [4.03, 3.14, 36.13], [3.13, 0.45, 36.04], [4.0, 3.07, 33.39], [3.17, 0.46, 33.37], [4.03, 3.16, 31.21], [2.24, 2.25, 30.85], [4.88, 1.34, 31.28], [2.91, 0.39, 29.11], [4.22, 3.47, 29.01], [5.82, 8.52, 47.25], [4.93, 5.83, 47.19], [5.82, 8.52, 45.13], [4.03, 7.62, 45.13], [6.7, 6.72, 45.13], [4.93, 5.83, 43.04], [5.82, 8.52, 42.95], [4.93, 5.83, 40.37], [5.83, 8.52, 40.28], [4.93, 5.83, 38.2], [6.72, 6.73, 38.2], [4.03, 7.62, 38.2], [5.83, 8.52, 36.13], [4.93, 5.83, 36.04], [5.89, 8.48, 33.39], [4.93, 5.79, 33.37], [5.81, 8.52, 31.22], [4.13, 7.46, 31.43], [6.73, 6.73, 30.85], [4.88, 6.05, 29.11], [5.5, 8.7, 29.01], [0.44, 1.35, 47.25], [8.52, 7.63, 47.19], [0.44, 1.35, 45.13], [7.61, 0.45, 45.13], [1.32, 8.51, 45.13], [8.51, 7.62, 43.04], [0.44, 1.35, 42.95], [8.51, 7.62, 40.37], [0.45, 1.35, 40.28], [8.51, 7.62, 38.2], [1.34, 8.52, 38.2], [7.61, 0.45, 38.2], [0.45, 1.35, 36.13], [8.51, 7.62, 36.04], [0.48, 1.42, 33.38], [8.51, 7.66, 33.37], [0.45, 1.33, 31.22], [7.63, 0.41, 31.28], [1.5, 8.61, 31.43], [8.58, 7.4, 29.11], [0.26, 1.02, 29.01], [2.24, 6.73, 47.25], [1.35, 4.04, 47.19], [2.24, 6.73, 45.13], [0.44, 5.83, 45.13], [3.11, 4.93, 45.13], [1.34, 4.04, 43.04], [2.24, 6.73, 42.95], [1.34, 4.04, 40.37], [2.24, 6.73, 40.28], [1.34, 4.04, 38.2], [3.13, 4.93, 38.2], [0.44, 5.83, 38.2], [2.24, 6.73, 36.13], [1.34, 4.04, 36.04], [2.24, 6.73, 33.58], [1.31, 4.03, 33.37], [2.24, 6.73, 31.41], [0.36, 5.98, 31.43], [2.98, 4.84, 31.44], [1.56, 4.1, 29.11], [2.24, 6.73, 29.4], [7.62, 4.93, 47.25], [6.73, 2.25, 47.19], [7.61, 4.93, 45.13], [5.82, 4.03, 45.13], [8.49, 3.13, 45.13], [6.72, 2.24, 43.04], [7.62, 4.94, 42.95], [6.72, 2.24, 40.37], [7.62, 4.93, 40.28], [6.72, 2.24, 38.2], [8.51, 3.14, 38.2], [5.82, 4.04, 38.2], [7.62, 4.93, 36.13], [6.72, 2.24, 36.04], [7.55, 4.97, 33.39], [6.72, 2.24, 33.31], [7.64, 4.94, 31.22], [5.82, 4.08, 31.28], [8.56, 3.15, 31.27], [6.72, 2.24, 29.23], [7.94, 4.75, 29.01]], "largest_force_eV_per_A": 0.039}, "notes_on_the_results": {"warnings": ["In the slab of Ba₂ZrO₄, the elements' potentials have shifted from the bulk's by amounts that differ by 0.59 eV, and their mean places its edges."]}, "run_times": ["structure search with the learned potential PET-MAD and D3 (189 atoms): 300 s on 16 vCPUs (AMD EPYC).", "r²SCAN+rVV10 potentials and edges of a bulk crystal in our DFT code, 2 runs (7 atoms): 5 to 8 s each on 16 vCPUs (AMD EPYC).", "HSE06 band edges of a bulk crystal in our DFT code, 2 runs (7 atoms): 6 to 9 s each on 16 vCPUs (AMD EPYC).", "r²SCAN+rVV10 relaxation of a slab in our DFT code, 3 runs (84 to 189 atoms): 42 to 566 s each on 16 vCPUs (AMD EPYC, Intel Xeon).", "r²SCAN+rVV10 single point of a slab in our DFT code (189 atoms): 512 s on 60 vCPUs (Intel Xeon).", "r²SCAN+rVV10 single point of a slab in our DFT code, 2 runs (84 to 105 atoms): 104 to 105 s each on 16 vCPUs (AMD EPYC, Intel Xeon)."]}